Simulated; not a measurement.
{"material": "amorphous Si₇₃Y₁₅Al₁₂ oxynitride with 35% N", "family": "silicate, aluminate and oxynitride glasses", "design": {"Al": 12, "Mg": 0, "Sr": 0, "La": 0, "Y": 15, "Sc": 0, "Ta": 0, "Ti": 0, "nitrogen": 35}, "nominal_atomic_percent": {"Si": 28.21, "Y": 5.8, "Al": 4.64, "O": 39.88, "N": 21.47}, "method": "One small cell of this glass, which a learned potential quenched from the melt. r²SCAN in the DFT code relaxed the atoms without spin, in a cell whose volume the potential had set, and HSE06 was run on the result. A gap lies between a cell's highest filled and lowest empty levels at Γ, so tail and defect states count. The formation energy is from the elements' crystals and O₂ and N₂ molecules, with no correction. The quench is many orders of magnitude faster than any real melt's, and the glass has no hydrogen or pores, so a deposited film may be denser or lighter. This composition may crystallise, unmix or lose nitrogen when it is really melted.", "check_against_measurements": "None of these values has been checked against measurements.", "atoms_in_the_cell": {"Al": 4, "N": 17, "O": 32, "Si": 22, "Y": 5}, "shows_crystalline_order": false, "formation_energy_ev_per_atom": -2.379, "r2scan_gap_ev": 3.324, "hse06_gap_ev": 4.276, "relaxation": {"converged": true, "steps": 7, "energy_change_ev": -0.142, "largest_force_left_ev_per_angstrom": 0.042}, "structure_from_the_learned_potential": {"cubic_cell_side_angstrom": 10.052, "positions_angstrom": {"Al": [[8.28, 3.731, 2.609], [1.426, 2.191, 9.745], [0.503, 4.122, 4.74], [6.275, 8.377, 7.01]], "N": [[7.467, 7.586, 8.124], [6.812, 2.72, 6.104], [1.893, 8.127, 4.776], [9.48, 5.656, 8.691], [6.183, 9.807, 3.043], [1.51, 2.136, 7.846], [5.773, 7.997, 0.509], [9.292, 4.342, 1.205], [8.799, 1.187, 7.533], [3.323, 6.239, 10.043], [2.789, 1.354, 0.96], [7.636, 3.193, 9.331], [7.006, 5.513, 9.988], [1.851, 3.916, 0.309], [3.67, 8.606, 1.74], [3.345, 9.774, 6.502], [4.605, 3.565, 9.941]], "O": [[1.321, 5.687, 5.079], [8.625, 7.731, 0.503], [5.404, 7.178, 3.199], [8.404, 8.417, 3.35], [5.298, 2.454, 3.561], [6.686, 4.551, 2.756], [3.243, 8.655, 9.098], [9.603, 7.2, 6.344], [1.077, 9.202, 1.346], [6.047, 0.233, 6.943], [1.269, 6.088, 1.881], [5.465, 1.419, 1.199], [4.721, 7.634, 7.208], [7.769, 5.468, 6.398], [7.908, 0.455, 5.08], [3.928, 4.58, 3.236], [8.972, 4.642, 3.966], [7.656, 0.427, 9.951], [5.745, 4.589, 7.769], [6.813, 8.17, 5.348], [7.759, 1.999, 2.562], [9.865, 1.579, 0.022], [1.126, 3.667, 3.007], [0.877, 0.535, 5.701], [1.933, 7.379, 7.324], [4.445, 1.021, 8.836], [4.083, 2.305, 6.635], [2.944, 4.406, 7.909], [5.738, 4.886, 5.087], [2.242, 3.332, 5.384], [2.521, 0.335, 3.532], [9.851, 2.911, 5.785]], "Si": [[4.058, 7.727, 0.166], [0.878, 4.509, 1.584], [6.58, 4.268, 6.42], [3.211, 4.622, 9.553], [6.238, 1.424, 2.595], [4.467, 0.858, 7.221], [3.298, 8.308, 7.478], [8.539, 4.681, 9.775], [2.15, 9.728, 5.15], [2.489, 9.886, 1.804], [2.65, 3.107, 6.968], [4.308, 1.855, 0.181], [0.247, 1.69, 6.739], [7.465, 1.296, 6.42], [5.383, 8.445, 2.187], [5.422, 4.142, 3.659], [1.126, 7.093, 5.869], [8.426, 1.627, 9.201], [7.203, 7.239, 9.818], [8.61, 6.465, 7.465], [6.145, 4.163, 9.299], [7.345, 9.263, 4.246]], "Y": [[8.927, 9.703, 1.424], [2.938, 6.643, 3.284], [7.516, 6.327, 4.144], [2.926, 2.568, 3.425], [0.88, 7.069, 9.939]]}}, "structure_relaxed_by_dft": {"cubic_cell_side_angstrom": 10.052, "positions_angstrom": {"Al": [[8.277, 3.738, 2.607], [1.412, 2.198, 9.722], [0.497, 4.125, 4.746], [6.286, 8.393, 7.054]], "N": [[7.488, 7.585, 8.138], [6.87, 2.738, 6.053], [1.863, 8.14, 4.741], [9.489, 5.659, 8.713], [6.184, 9.801, 3.036], [1.513, 2.154, 7.834], [5.748, 7.998, 0.486], [9.297, 4.328, 1.204], [8.813, 1.189, 7.529], [3.341, 6.229, 10.041], [2.783, 1.357, 0.942], [7.651, 3.184, 9.313], [6.999, 5.505, 9.977], [1.839, 3.925, 0.292], [3.654, 8.606, 1.733], [3.332, 9.761, 6.514], [4.612, 3.535, 9.935]], "O": [[1.317, 5.693, 5.061], [8.584, 7.718, 0.548], [5.384, 7.194, 3.175], [8.357, 8.375, 3.395], [5.304, 2.491, 3.516], [6.705, 4.598, 2.739], [3.111, 8.639, 9.132], [9.606, 7.19, 6.342], [1.066, 9.239, 1.388], [6.055, 0.252, 6.95], [1.271, 6.075, 1.869], [5.472, 1.375, 1.189], [4.734, 7.683, 7.376], [7.781, 5.462, 6.4], [7.896, 0.437, 5.076], [3.945, 4.605, 3.223], [8.984, 4.654, 3.958], [7.666, 0.409, 9.935], [5.749, 4.572, 7.768], [6.749, 8.16, 5.369], [7.755, 2.005, 2.547], [9.862, 1.584, 0.021], [1.131, 3.666, 3.012], [0.884, 0.546, 5.678], [1.945, 7.363, 7.288], [4.455, 0.976, 8.847], [4.087, 2.294, 6.648], [2.972, 4.406, 7.927], [5.753, 4.898, 5.075], [2.259, 3.361, 5.402], [2.56, 0.357, 3.548], [9.856, 2.904, 5.768]], "Si": [[4.042, 7.732, 0.15], [0.88, 4.492, 1.581], [6.579, 4.272, 6.417], [3.229, 4.611, 9.573], [6.242, 1.422, 2.588], [4.464, 0.848, 7.229], [3.275, 8.32, 7.506], [8.53, 4.669, 9.78], [2.146, 9.735, 5.144], [2.49, 9.903, 1.808], [2.67, 3.114, 6.979], [4.31, 1.835, 0.181], [0.25, 1.7, 6.734], [7.482, 1.306, 6.411], [5.374, 8.46, 2.163], [5.444, 4.174, 3.633], [1.119, 7.095, 5.84], [8.434, 1.61, 9.199], [7.187, 7.23, 9.816], [8.611, 6.459, 7.475], [6.159, 4.14, 9.292], [7.306, 9.236, 4.271]], "Y": [[8.903, 9.685, 1.427], [2.947, 6.66, 3.255], [7.552, 6.325, 4.168], [2.94, 2.605, 3.453], [0.909, 7.008, 9.909]]}}, "run_times": ["a learned potential's quench at 7 K/ps in LAMMPS, 4 melts to a run, 4 runs (401 atoms): 5,337 to 6,026 s each on 4 vCPUs (AMD EPYC).", "a learned potential's quench of 6 small cells in LAMMPS (80 atoms): 319 s on 4 vCPUs (AMD EPYC).", "r²SCAN relaxation, 6 runs (80 to 83 atoms): 37 to 76 s each on 16 vCPUs (AMD EPYC, Intel Xeon).", "r²SCAN single point, 6 runs (80 to 83 atoms): 7 to 17 s each on 16 vCPUs (Intel Xeon).", "HSE06 single point, 6 runs (80 to 83 atoms): 14 to 36 s each on 16 vCPUs (AMD EPYC, Intel Xeon)."]}